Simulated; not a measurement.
{"series": "On Ni(111) with an adatom, one Ni atom takes 2 of an anionic ligand", "what_changes": "the ligand", "about": "These values are gathered from the members' own records, and the series may have further members that aren't given here. A pair of members is compared in the methods that have both. The methods disagree on it if two put it in opposite orders, each by more than any stated margin, and it's otherwise too close to tell if one is within that margin. Signs are counted likewise. A percentage is null where the mean size is within the margin. Agreement between methods doesn't show that they're right.", "quantities": [{"quantity": "the energy to take up the last ligand from its acid, in eV", "methods_and_checks": ["A model of a step in thermal atomic layer etching. Materials and reagents are varied systematically, so this pair needn't be a known or workable etch. Each value is the energy of its equation's right side less the left, so a large positive one is a very unfavourable step. What isn't in square brackets is a gas. Each gas is the one written molecule, though some would condense or form dimers, as those of Al and Ga do strongly. Plane-wave PAW DFT, with no zero-point terms. Learned potentials proposed the structures, r²SCAN+rVV10 converged them, and any other method is a single point on those. RPBE has no dispersion term, so can put a state that dispersion binds, as it does a large adsorbed molecule, far too high. This sort of step hasn't been checked against measurements on surfaces."], "members": [{"member": "CH₃COO", "note": "[Ni with 1 CH₃COO] + CH₃COOH → [Ni with 2 CH₃COO] + 0.5 H₂. Its own record lists a doubt.", "r²SCAN+rVV10": -1.45, "rev-vdW-DF2": -0.74, "RPBE": 0.2}, {"member": "HCOO", "note": "[Ni with 1 HCOO] + HCOOH → [Ni with 2 HCOO] + 0.5 H₂.", "r²SCAN+rVV10": -1.35, "rev-vdW-DF2": -0.73, "RPBE": 0.01}, {"member": "hfac", "note": "[Ni with 1 hfac] + Hhfac → [Ni with 2 hfac] + 0.5 H₂. A ligand's carbon atoms bond to the terrace. The surface has reduced one hfac or more, by their Bader charges. hfac is hexafluoroacetylacetonate. Its own record lists a doubt.", "r²SCAN+rVV10": -2.76, "rev-vdW-DF2": -1.63, "RPBE": 0.86}, {"member": "tfac", "note": "[Ni with 1 tfac] + Htfac → [Ni with 2 tfac] + 0.5 H₂. A ligand's carbon atoms bond to the terrace. The surface has reduced one tfac or more, by their Bader charges. tfac is trifluoroacetylacetonate. Its own record lists a doubt.", "r²SCAN+rVV10": -2.47, "rev-vdW-DF2": -1.48, "RPBE": 1.04}], "agreement": {"margin": 0.03, "rev-vdW-DF2 against r²SCAN+rVV10": {"on_each_member's_sign": {"agree": 4, "disagree": 0}, "on_each_pair's_order": {"agree": 5, "disagree": 0, "too_close_to_tell": 1}, "mean_difference": 0.863, "mean_absolute_difference_as_percent_of_the_mean_size": 43.0, "mean_absolute_difference_in_changes_between_members_as_percent_of_their_mean_size": 34.5}, "RPBE against r²SCAN+rVV10": {"on_each_member's_sign": {"agree": 0, "disagree": 3, "too_close_to_tell": 1}, "on_each_pair's_order": {"agree": 1, "disagree": 5}, "mean_difference": 2.54, "mean_absolute_difference_as_percent_of_the_mean_size": 126.3, "mean_absolute_difference_in_changes_between_members_as_percent_of_their_mean_size": 164.6}}}, {"quantity": "the energy for the atom to leave with its ligands, in eV", "methods_and_checks": ["A model of a step in thermal atomic layer etching. Materials and reagents are varied systematically, so this pair needn't be a known or workable etch. Each value is the energy of its equation's right side less the left, so a large positive one is a very unfavourable step. What isn't in square brackets is a gas. Each gas is the one written molecule, though some would condense or form dimers, as those of Al and Ga do strongly. Plane-wave PAW DFT, with no zero-point terms. Learned potentials proposed the structures, r²SCAN+rVV10 converged them, and any other method is a single point on those. RPBE has no dispersion term, so can put a state that dispersion binds, as it does a large adsorbed molecule, far too high. This sort of step hasn't been checked against measurements on surfaces."], "members": [{"member": "CH₃COO", "note": "[Ni with 2 CH₃COO] → [flat surface] + Ni(CH₃COO)₂. In r²SCAN+rVV10 another spin of Ni(CH₃COO)₂ lies within 0.3 eV, which the other methods didn't calculate and may prefer. Its own record lists a doubt.", "r²SCAN+rVV10": 3.12, "rev-vdW-DF2": 2.25, "RPBE": 0.71}, {"member": "HCOO", "note": "[Ni with 2 HCOO] → [flat surface] + Ni(HCOO)₂. In r²SCAN+rVV10 another spin of Ni(HCOO)₂ lies within 0.3 eV, which the other methods didn't calculate and may prefer.", "r²SCAN+rVV10": 3.19, "rev-vdW-DF2": 2.96, "RPBE": 1.4}, {"member": "hfac", "note": "[Ni with 2 hfac] → [flat surface] + Ni(hfac)₂. A ligand's carbon atoms bond to the terrace. The surface has reduced one hfac or more, by their Bader charges. In r²SCAN+rVV10 another spin of Ni(hfac)₂ lies within 0.3 eV, which the other methods didn't calculate and may prefer. Its own record lists a doubt.", "r²SCAN+rVV10": 4.05, "rev-vdW-DF2": 2.31, "RPBE": -2.1}, {"member": "tfac", "note": "[Ni with 2 tfac] → [flat surface] + Ni(tfac)₂. A ligand's carbon atoms bond to the terrace. The surface has reduced one tfac or more, by their Bader charges. In r²SCAN+rVV10 another spin of Ni(tfac)₂ lies within 0.3 eV, which the other methods didn't calculate and may prefer. Its own record lists a doubt.", "r²SCAN+rVV10": 3.6, "rev-vdW-DF2": 2.2, "RPBE": -1.87}], "agreement": {"margin": 0.03, "rev-vdW-DF2 against r²SCAN+rVV10": {"on_each_member's_sign": {"agree": 4, "disagree": 0}, "on_each_pair's_order": {"agree": 3, "disagree": 3}, "mean_difference": -1.06, "mean_absolute_difference_as_percent_of_the_mean_size": 30.4, "mean_absolute_difference_in_changes_between_members_as_percent_of_their_mean_size": 158.1}, "RPBE against r²SCAN+rVV10": {"on_each_member's_sign": {"agree": 2, "disagree": 2}, "on_each_pair's_order": {"agree": 1, "disagree": 5}, "mean_difference": -3.96, "mean_absolute_difference_as_percent_of_the_mean_size": 113.3, "mean_absolute_difference_in_changes_between_members_as_percent_of_their_mean_size": 504.4}}}, {"quantity": "the energy of the whole removal from this site, in eV", "methods_and_checks": ["A model of a step in thermal atomic layer etching. Materials and reagents are varied systematically, so this pair needn't be a known or workable etch. Each value is the energy of its equation's right side less the left, so a large positive one is a very unfavourable step. What isn't in square brackets is a gas. Each gas is the one written molecule, though some would condense or form dimers, as those of Al and Ga do strongly. Plane-wave PAW DFT, with no zero-point terms. Learned potentials proposed the structures, r²SCAN+rVV10 converged them, and any other method is a single point on those. RPBE has no dispersion term, so can put a state that dispersion binds, as it does a large adsorbed molecule, far too high. This sort of step hasn't been checked against measurements on surfaces."], "members": [{"member": "CH₃COO", "note": "[surface] + 2 CH₃COOH → [flat surface] + Ni(CH₃COO)₂ + H₂. In r²SCAN+rVV10 another spin of Ni(CH₃COO)₂ lies within 0.3 eV, which the other methods didn't calculate and may prefer. Its own record lists a doubt.", "r²SCAN+rVV10": -0.05, "rev-vdW-DF2": 0.23, "RPBE": 0.3}, {"member": "HCOO", "note": "[surface] + 2 HCOOH → [flat surface] + Ni(HCOO)₂ + H₂. In r²SCAN+rVV10 another spin of Ni(HCOO)₂ lies within 0.3 eV, which the other methods didn't calculate and may prefer.", "r²SCAN+rVV10": 0.12, "rev-vdW-DF2": 0.96, "RPBE": 0.74}, {"member": "hfac", "note": "[surface] + 2 Hhfac → [flat surface] + Ni(hfac)₂ + H₂. In r²SCAN+rVV10 another spin of Ni(hfac)₂ lies within 0.3 eV, which the other methods didn't calculate and may prefer. Its own record lists a doubt.", "r²SCAN+rVV10": -1.15, "rev-vdW-DF2": -0.79, "RPBE": -0.54}, {"member": "tfac", "note": "[surface] + 2 Htfac → [flat surface] + Ni(tfac)₂ + H₂. In r²SCAN+rVV10 another spin of Ni(tfac)₂ lies within 0.3 eV, which the other methods didn't calculate and may prefer. Its own record lists a doubt.", "r²SCAN+rVV10": -0.99, "rev-vdW-DF2": -0.64, "RPBE": -0.41}], "agreement": {"margin": 0.03, "rev-vdW-DF2 against r²SCAN+rVV10": {"on_each_member's_sign": {"agree": 3, "disagree": 1}, "on_each_pair's_order": {"agree": 6, "disagree": 0}, "mean_difference": 0.457, "mean_absolute_difference_as_percent_of_the_mean_size": 79.2, "mean_absolute_difference_in_changes_between_members_as_percent_of_their_mean_size": 35.6}, "RPBE against r²SCAN+rVV10": {"on_each_member's_sign": {"agree": 3, "disagree": 1}, "on_each_pair's_order": {"agree": 6, "disagree": 0}, "mean_difference": 0.54, "mean_absolute_difference_as_percent_of_the_mean_size": 93.5, "mean_absolute_difference_in_changes_between_members_as_percent_of_their_mean_size": 17.7}}}, {"quantity": "the energy of the whole removal from the bulk crystal, in eV", "methods_and_checks": ["A model of a step in thermal atomic layer etching. Materials and reagents are varied systematically, so this pair needn't be a known or workable etch. Each value is the energy of its equation's right side less the left, so a large positive one is a very unfavourable step. What isn't in square brackets is a gas. Each gas is the one written molecule, though some would condense or form dimers, as those of Al and Ga do strongly. Plane-wave PAW DFT, with no zero-point terms. Learned potentials proposed the structures, r²SCAN+rVV10 converged them, and any other method is a single point on those. RPBE has no dispersion term, so can put a state that dispersion binds, as it does a large adsorbed molecule, far too high. This sort of step hasn't been checked against measurements on surfaces."], "members": [{"member": "CH₃COO", "note": "[Ni's share of the crystal] + 2 CH₃COOH → Ni(CH₃COO)₂ + H₂. In r²SCAN+rVV10 another spin of Ni(CH₃COO)₂ lies within 0.3 eV, which the other methods didn't calculate and may prefer. Its own record lists a doubt.", "r²SCAN+rVV10": 1.25, "rev-vdW-DF2": 1.37, "RPBE": 1.3}, {"member": "HCOO", "note": "[Ni's share of the crystal] + 2 HCOOH → Ni(HCOO)₂ + H₂. In r²SCAN+rVV10 another spin of Ni(HCOO)₂ lies within 0.3 eV, which the other methods didn't calculate and may prefer.", "r²SCAN+rVV10": 1.43, "rev-vdW-DF2": 2.1, "RPBE": 1.74}, {"member": "hfac", "note": "[Ni's share of the crystal] + 2 Hhfac → Ni(hfac)₂ + H₂. In r²SCAN+rVV10 another spin of Ni(hfac)₂ lies within 0.3 eV, which the other methods didn't calculate and may prefer. Its own record lists a doubt.", "r²SCAN+rVV10": 0.16, "rev-vdW-DF2": 0.35, "RPBE": 0.46}, {"member": "tfac", "note": "[Ni's share of the crystal] + 2 Htfac → Ni(tfac)₂ + H₂. In r²SCAN+rVV10 another spin of Ni(tfac)₂ lies within 0.3 eV, which the other methods didn't calculate and may prefer. Its own record lists a doubt.", "r²SCAN+rVV10": 0.31, "rev-vdW-DF2": 0.5, "RPBE": 0.59}], "agreement": {"margin": 0.03, "rev-vdW-DF2 against r²SCAN+rVV10": {"on_each_member's_sign": {"agree": 4, "disagree": 0}, "on_each_pair's_order": {"agree": 6, "disagree": 0}, "mean_difference": 0.293, "mean_absolute_difference_as_percent_of_the_mean_size": 37.1, "mean_absolute_difference_in_changes_between_members_as_percent_of_their_mean_size": 34.7}, "RPBE against r²SCAN+rVV10": {"on_each_member's_sign": {"agree": 4, "disagree": 0}, "on_each_pair's_order": {"agree": 6, "disagree": 0}, "mean_difference": 0.235, "mean_absolute_difference_as_percent_of_the_mean_size": 29.8, "mean_absolute_difference_in_changes_between_members_as_percent_of_their_mean_size": 16.8}}}]}